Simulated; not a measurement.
{"formula": "YSbF8", "space_group": "P2_1/m", "property": "lattice thermal conductivity", "of": {"temperature_K": 300}, "method": {"name": "the phonons' Boltzmann equation with three-phonon, four-phonon and isotope scattering, and wave-like tunnelling between branches, on forces from r²SCAN", "program": "The DFT code, phono3py 4.13 and FourPhonon 1.3, with our own scripts for the force constants", "known_error": "In our test of r²SCAN near 300 K on 44 crystals that are bonded in three dimensions, it lay typically 13% above single crystals' measured values and 50% above polycrystals', and one in ten was off by a factor of 2."}, "notes": ["The crystal is taken as perfectly ordered, and any mixing of its elements on one kind of site, as in a solid solution, would usually lower the conductivity, and greatly if their masses differ widely.", "The conductivity is a mean over directions, for the perfect lattice as it is at 0 K, whether or not that survives to this temperature.", "The force constants were fitted to the forces in 70 randomly displaced supercells, with Born charges found by perturbation theory with r²SCAN.", "The strongest bonds set the cubic forces' share, which says little of a loosely held atom.", "The carriers' medians are weighted by the heat that each mode carries, and that of the free path needn't be the product of the other two. These medians follow whichever modes still carry the heat, so more scattering can raise them.", "Branches are counted from the lowest at each wavevector.", "The phonons' mesh has 343 wavevectors, and a listed mode's share of the heat is that of all its equivalent wavevectors together. The modes nearest Γ also stand for the longer waves that the mesh misses, so their shares, and those of the lowest frequencies, depend on the mesh.", "Tunnelling between branches is in the conductivity, and is left out of the shares of the heat and of the medians.", "An element's sites are numbered in the order in which the structure lists them.", "Wavevectors q are in the reciprocal axes of the conventional cell.", "The values leave out spin–orbit coupling.", "The remaining notes are on the crystal's structure and ground state.", "The gap of a halide in r²SCAN is typically 25 to 35% too narrow, by our tests."], "values": {"conductivity_W_per_m_K": 1.4, "conductivity_by_axis_W_per_m_K": {"a": 1.1, "b": 1.9, "c": 1.2}, "principal_conductivities_W_per_m_K": [1.0, 1.4, 1.9], "isotopically_pure_conductivity_W_per_m_K": 1.4, "conductivity_in_100_nm_grains_W_per_m_K": 1.3, "conductivity_by_axis_within_one_100_nm_grain_W_per_m_K": {"a": 0.93, "b": 1.7, "c": 1.1}, "frequency_below_which_heat_is_carried_in_100_nm_grains_cm-1": {"50%": 51, "90%": 362}, "percent_of_heat_by_the_lowest_three_branches_in_100_nm_grains": 61, "lattice_thermal_diffusivity_mm2_per_s": 0.58, "isochoric_heat_capacity_MJ_per_m3_K": 2.51, "heat_carriers": {"median_free_path_nm": 8.8, "median_speed_km_per_s": 2.1, "median_lifetime_ps": 4.0, "percent_of_heat_capacity_that_carries_half_the_heat": 1.0}, "frequency_below_which_heat_is_carried_cm-1": {"50%": 45, "90%": 359}, "percent_of_heat_by_frequency_cm-1": {"0 to 50": 55, "50 to 100": 19, "100 to 150": 4, "150 to 200": 3, "200 to 250": 3, "250 to 300": 2, "300 to 350": 3, "350 to 400": 5, "400 to 450": 1, "over 450": 4}, "percent_of_heat_by_branch": {"1": 22, "2": 24, "3": 21, "4": 3, "5": 1, "6": 2, "7 to 60": 28}, "modes_that_carry_the_most_heat": [{"branch": 3, "at": "q = (0, 0, 1/7)", "equivalent_wavevectors": 2, "frequency_cm-1": 32, "speed_km_per_s": 4.3, "lifetime_ps": 11, "percent_of_heat": 2.7}, {"branch": 3, "at": "q = (1/7, 1/7, 0)", "equivalent_wavevectors": 4, "frequency_cm-1": 44, "speed_km_per_s": 3.9, "lifetime_ps": 6.3, "percent_of_heat": 2.4}, {"branch": 2, "at": "q = (0, 1/7, 0)", "equivalent_wavevectors": 2, "frequency_cm-1": 18, "speed_km_per_s": 2.5, "lifetime_ps": 25, "percent_of_heat": 2.3}, {"branch": 3, "at": "q = (0, 1/7, 0)", "equivalent_wavevectors": 2, "frequency_cm-1": 33, "speed_km_per_s": 4.3, "lifetime_ps": 8.4, "percent_of_heat": 2.2}, {"branch": 2, "at": "q = (1/7, 0, 0)", "equivalent_wavevectors": 2, "frequency_cm-1": 19, "speed_km_per_s": 2.4, "lifetime_ps": 25, "percent_of_heat": 2.1}, {"branch": 3, "at": "q = (0, 1/7, 1/7)", "equivalent_wavevectors": 4, "frequency_cm-1": 43, "speed_km_per_s": 3.8, "lifetime_ps": 6.0, "percent_of_heat": 2.0}, {"branch": 3, "at": "q = (1/7, 0, 0)", "equivalent_wavevectors": 2, "frequency_cm-1": 28, "speed_km_per_s": 3.7, "lifetime_ps": 9.7, "percent_of_heat": 1.9}, {"branch": 3, "at": "q = (1/7, 0, −1/7)", "equivalent_wavevectors": 2, "frequency_cm-1": 35, "speed_km_per_s": 3.7, "lifetime_ps": 9.5, "percent_of_heat": 1.9}], "heat_capacity_weighted_anharmonic_linewidth_percent_of_frequency": 3.8, "cubic_forces_at_classical_thermal_displacements_percent_of_harmonic": 17, "four_phonon_percent_of_heat_carrying_phonons_scattering": 15, "tunnelling_percent_of_conductivity": 21}, "structure": {"cell": {"a": 6.247, "b": 6.484, "c": 6.937, "beta": 105.78}, "sites": [["Y", "2e", 0.0824, 0.25, 0.4239], ["Sb", "2e", 0.698, 0.25, 0.8095], ["F", "2e", 0.459, 0.25, 0.9197], ["F", "2e", 0.4968, 0.25, 0.5494], ["F", "2e", 0.887, 0.25, 0.0783], ["F", "2e", 0.9689, 0.25, 0.733], ["F", "4f", 0.1949, 0.5294, 0.5999], ["F", "4f", 0.2749, 0.0414, 0.2087]], "relaxed_in": "r²SCAN", "starting_structure": "a guess, made by putting other elements into another crystal's structure, and relaxing or resizing it with learned potentials"}, "ground_state": {"method": "r²SCAN", "program": "dft", "energy_above_hull_meV_per_atom": 0, "magnetic_order": "none"}, "notes_on_the_results": {"notes": ["The direction of the lowest principal value lies 24° from a.", "The conductivity would be 18% higher without four-phonon scattering, and unchanged in the relaxation-time approximation.", "Our own correction for the longest sound waves, which phono3py's mesh samples poorly, gives 11% of the conductivity.", "The grains' walls are taken to scatter every phonon. The conductivity in grains includes 0.30 W/(m K) of tunnelling, which was calculated again with the walls' scattering added to the modes' widths. The values by axis within one grain include tunnelling.", "Tunnelling isn't calculated again for the mean values without four-phonon scattering and with one isotope of each element, but is held at 0.30 W/(m K).", "By the fitted force constants, the lowest optical mode at Γ is 66 cm⁻¹, with 86% of its kinetic energy on F (35% on F6 and 32% on F3) and 14% on Sb; and the lowest mode of the waves that double the cell, at q = (0, 0, 1/2), is 37 cm⁻¹, moving the atoms mostly along b, with 48% of its kinetic energy on F (13% on F6 and 13% on F4), 34% on Sb and 18% on Y. Under 40 cm⁻¹ the fit can be off by tens of cm⁻¹, and can hide a weak instability. A mode can be low because its atoms are heavy, so these shares needn't show which atom is held most loosely.", "A separate calculation of its harmonic spectrum, by frozen waves, found no imaginary mode at its own wavevectors."]}, "run_times": {"this_property": ["Drawing of randomly displaced supercells: 2 s on 4 vCPUs (AMD EPYC).", "r²SCAN single point, 64 runs: from 7 s (100 atoms, 2 k-points) to 29 s (100 atoms, 2×2×2 k-mesh) on 16 vCPUs (AMD EPYC), summing to 13 min.", "r²SCAN single point, 10 runs (60 atoms, 4 k-points): 16 to 20 s each on 4 vCPUs (AMD EPYC), summing to 3.0 min.", "r²SCAN DFPT permittivity and Born charges with their ground state (20 atoms, 36 k-points, further k-points of its own for the field's response): 21 s on 16 vCPUs (AMD EPYC).", "phono3py and FourPhonon, phonon Boltzmann transport with three-phonon scattering and randomly sampled four-phonon processes, after a fit of force constants to given forces (20 atoms, 343 three-phonon q-points): 11 min on 16 vCPUs (AMD EPYC).", "Together these used 6.7 vCPU-hours."]}}